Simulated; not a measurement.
{"property": "how strain changes a point defect's energies", "host": "α-quartz", "formula": "SiO2", "defect": "C on a site of Si paired with S on a site of O", "symbol": "C_Si–S_O", "method": "Plane-wave PAW DFT, in a supercell of 144 sites with one k-point away from Γ, Gaussian smearing of 0.01 eV and no symmetry, at 0 K and without vibrations, dispersion or spin–orbit coupling. Each charge starts from its own lowest site, structure and spin, which a search of many sites, rebonded shapes and random moves had found in r²SCAN and HSE06, without strain and with an older build. HSE06 relaxed the atoms to 0.005 eV/Å without strain, and to 0.01 at each strain of the series. DD-r²SCAN and r²SCAN each moved the atoms again, without strain. Each method has its own lattice and elastic constants, and its cutoff's middle is 510 eV in HSE06, 570 eV in DD-r²SCAN and 570 eV in r²SCAN. DD-r²SCAN is a dielectric-dependent global hybrid on r²SCAN, whose 41.7% of exact exchange is the inverse of r²SCAN's optical permittivity. G₀W₀ gives only the slope of the host's gap, on r²SCAN's orbitals and lattice and among 4×4×2 k-points, and warned that its gap or screening isn't converged. Each relaxed cell was searched for lower electronic states, with an open shell's net spin held. A strained one starts from the unstrained structure and magnetic order, so another form may come lower under strain. Dipoles come from the stress less the perfect supercell's, averaged over the defect's own symmetry. Charged formation energies have Kumagai and Oba's correction, with r²SCAN's static permittivity and its slope in the strain. Their dipoles take the band edge's own slope, in place of the program's estimated offset.", "known_error": "Against measurements, and as a share of their mean size, HSE06 missed the volumes of 12 dopants in Si, Ge, GaAs and diamond by 20% on average, the pressure shifts of 16 levels in Si, Ge, GaAs and InP by 19%, and the traceless dipoles of 6 defects in Si and diamond by 26%, with every clear sign right. Most of those levels' shifts are largely the band's own. No other host was checked, and so no oxide or nitride.", "definitions": "Strain and stress are positive in tension. The conventional cell's a lies along x and its b in the plane of x and y, and tensors are listed as xx, yy, zz, yz, xz and xy. The elastic dipole is minus the formation energy's slope in the strain, with the atoms' chemical potentials fixed. The relaxation volume is that energy's slope in the pressure, where 1 Å³ is 6.24 meV/GPa. It's the crystal's change of volume at a fixed number of sites. An atom's listed neighbours are only its nearest, and may leave out bonds that are over about a tenth longer. A charged defect's values depend on where its electrons go, and have the Fermi level tied to the valence band's top unless they name the conduction band. Where a strain splits either edge, dipoles and slopes take its mean, while the series takes the highest valence state and the lowest conduction one. Under biaxial strain the crystal is a film on the named plane with a free face, and under uniaxial stress a bar along the named direction with free sides, both by linear elasticity. Slopes are for the printed orientation under each equivalent plane or direction. The series takes at each sign the one that lowers the energy most, as if the defect could turn. Each charge is oriented and turned by itself, so the difference of two charges' printed slopes needn't be a level's. The values hold only for the printed form and its copies under the host's symmetry. Any form on an unlike site or along an unlike bond wasn't strained, though it can lie close in energy and have slopes of the other sign.", "notes": ["In this host relaxation volumes, and the slopes that follow from them, can depend on the supercell's size. In r²SCAN a larger supercell changed 5 of 14 tested states' relaxation volumes in this host by 12 to 26%.", "A charged state's volume from the pressure series' energies is rough in this host. A level that involves a strongly relaxed state can depend on the cell. ", "By the search it can also take the charge -2, -1 and +2, at which it wasn't strained.", "All the methods share a supercell and k-point that needn't have the host's symmetry. Where an unpaired electron has nearly equal orbitals to choose from, that can pick one or turn the dipole.", "At a biaxial strain of +2% in HSE06, the charge +1 may have changed its form, as an atom moved 0.47 Å."], "host_crystal": {"space_group": "P3_221", "a_b_c_Å": {"HSE06": [4.982, 4.982, 5.467], "DD-r²SCAN": [4.904, 4.904, 5.392], "r²SCAN": [4.919, 4.919, 5.416]}, "volume_per_atom_Å3": {"HSE06": 13.06, "DD-r²SCAN": 12.48, "r²SCAN": 12.61}, "bulk_modulus_GPa": {"HSE06": 32, "DD-r²SCAN": 36, "r²SCAN": 38}, "elastic_constants_in_HSE06_GPa": {"C11": 87, "C12": -3, "C13": 7, "C14": 20, "C24": -20, "C33": 94, "C44": 55, "C56": 20, "C66": 45}, "band_gap_eV": {"HSE06": 7.7, "DD-r²SCAN": 10.63, "r²SCAN": 6.61}, "gap_under_pressure_meV_per_GPa": {"HSE06": 105.0, "DD-r²SCAN": 129.0, "r²SCAN": 93.1, "G₀W₀": 77.2}, "dipole_to_add_per_unit_charge_for_the_conduction_band_in_HSE06_eV": [3.5, 3.5, 3.0, 0.0, 0.0, 0.0]}, "states": [{"charge": 1, "net_spin_μB": 1, "structure_in_HSE06": {"point_group_within_0.04_Å": "1", "in_words": "One C lies between the sites, with 3 O at 1.27 to 1.28 Å. One S has 1 Si at 2.10 Å, and lies 0.56 Å from a site of O, which in the perfect crystal has 2 neighbours at a mean 1.61 Å. A site of Si, which in the perfect crystal has 4 neighbours at a mean 1.61 Å, is empty, with 3 O at 1.55 to 1.62 Å and 1 S at 1.84 Å from its middle. The host's other largest moves are O by 0.71 Å, O by 0.56 Å, O by 0.38 Å and O by 0.37 Å. The largest moments, in μB, are 0.83 on S.", "nearest_atoms_Å": ["C -1.05 -0.48 -0.46", "S 1.26 0.65 0.57", "O -0.39 -1.25 -1.24", "O -1.30 0.73 -0.80", "O -1.52 -0.93 0.64", "Si 2.45 -0.43 1.92", "O 2.56 0.60 3.15", "O -2.36 0.74 2.65"]}, "Bader_charges_and_volumes_in_HSE06": "C +2.49 e and 2.6 Å³; S -0.70 e and 30.7 Å³; the perfect host's O -1.68 e and 18.2 Å³; the perfect host's Si +3.35 e and 2.7 Å³", "elastic_dipole_eV": {"HSE06": [5.1, -7.2, -1.5, 3.0, 7.7, 5.9], "DD-r²SCAN": [5.7, -6.1, -0.3, 3.0, 8.1, 6.1], "r²SCAN": [5.4, -5.2, 0.0, 2.2, 7.5, 5.7]}, "relaxation_volume_Å3": {"HSE06": -5.8, "DD-r²SCAN": -1.0, "r²SCAN": 0.2}, "relaxation_volume_with_the_Fermi_level_at_the_conduction_band_Å3": {"HSE06": 11.0, "DD-r²SCAN": 19.6, "r²SCAN": 15.1}, "slopes_of_the_formation_energy": {"meV_per_%_of_biaxial_strain": {"(0 0 1)": {"HSE06": 19, "DD-r²SCAN": 3, "r²SCAN": -1}}, "meV_per_%_of_strain_under_uniaxial_stress": {"[1 0 0]": {"HSE06": -43, "DD-r²SCAN": -54, "r²SCAN": -55}, "[1 1 0]": {"HSE06": 7, "DD-r²SCAN": -3, "r²SCAN": -8}, "[0 1 0]": {"HSE06": 64, "DD-r²SCAN": 61, "r²SCAN": 61}}}}, {"charge": 0, "net_spin_μB": 0, "structure_in_HSE06": {"point_group_within_0.1_Å": "1", "in_words": "One C has 3 O at 1.37 to 1.38 Å and 1 S at 1.86 Å, and lies 0.26 Å from a site of Si, which in the perfect crystal has 4 neighbours at a mean 1.61 Å. One S has 1 C at 1.86 Å and 1 Si at 2.10 Å, and lies 0.63 Å from a site of O, which in the perfect crystal has 2 neighbours at a mean 1.61 Å. The host's other largest moves are O by 0.46 Å.", "nearest_atoms_Å": ["C 0.48 0.54 -0.61", "S -0.54 -0.49 0.55", "O -0.09 1.73 -0.96", "O 1.70 0.79 0.00", "O 0.65 -0.24 -1.74", "Si -2.29 0.38 1.34"]}, "Bader_charges_and_volumes_in_HSE06": "C +1.76 e and 3.5 Å³; S -0.72 e and 26.8 Å³", "elastic_dipole_eV": {"HSE06": [0.4, -5.1, -3.5, 1.1, -4.4, 2.4], "DD-r²SCAN": [1.1, -4.0, -2.8, 1.3, -4.3, 2.3], "r²SCAN": [1.2, -3.3, -2.1, 1.0, -4.1, 2.0]}, "relaxation_volume_Å3": {"HSE06": -13.5, "DD-r²SCAN": -8.2, "r²SCAN": -5.5}, "slopes_of_the_formation_energy": {"meV_per_%_of_biaxial_strain": {"(0 0 1)": {"HSE06": 42, "DD-r²SCAN": 25, "r²SCAN": 15}}, "meV_per_%_of_strain_under_uniaxial_stress": {"[1 0 0], [1 1 0]": {"HSE06": -4, "DD-r²SCAN": -15, "r²SCAN": -16}, "[0 1 0]": {"HSE06": 68, "DD-r²SCAN": 61, "r²SCAN": 51}}}}], "levels": [{"transition": "(+1/0)", "notes": ["These charges' lowest forms are different centres, on unlike sites, along unlike axes or with their parts exchanged. So this level and its shifts hold only if the defect can move from one to the other."], "above_the_valence_band_eV": {"HSE06": 2.07, "DD-r²SCAN": 3.81, "r²SCAN": 1.23}, "growth_of_its_distance_from_the_valence_band_meV_per_GPa": {"HSE06": -48, "DD-r²SCAN": -44, "r²SCAN": -35}, "growth_of_its_distance_from_the_conduction_band_meV_per_GPa": {"HSE06": 153, "DD-r²SCAN": 173, "r²SCAN": 128}}], "agreement_of_the_methods": "Each of the defect's volumes and slopes has 3 methods. Of the 12 that aren't close to zero, they differ on the sign of 3 (the volume of the charge +1, the biaxial slope for the charge +1 on (0 0 1) and the uniaxial slope for the charge +1 on [1 1 0]), and their range is a median 52% of the largest size. They agree on the order of the charges' volumes.", "series_in_HSE06": {"hydrostatic_pressure": {"volume_change_%": [-1.5, 0.0, 1.5], "pressure_GPa": [0.52, 0.0, -0.45], "band_gap_eV": [7.754, 7.702, 7.649], "charge_+1": {"change_in_formation_energy_meV": [-13, 0, 24], "the_same_at_the_conduction_band_meV": [39, 0, -29], "mean_distance_from_C_to_its_3_nearest_O_Å": [1.276, 1.276, 1.276], "mean_distance_from_S_to_its_1_nearest_Si_Å": [2.096, 2.098, 2.098]}, "charge_0": {"change_in_formation_energy_meV": [-37, 0, 43], "mean_distance_from_C_to_its_3_nearest_O_Å": [1.378, 1.378, 1.379], "mean_distance_from_S_to_its_1_nearest_C_Å": [1.856, 1.859, 1.862]}, "(+1/0)_between_different_centres_above_the_valence_band_eV": [2.047, 2.071, 2.09]}, "biaxial_strain_on_(0 0 1)": {"strain_%": [-2.0, -1.0, 0.0, 1.0, 2.0], "stress_GPa": [-1.82, -0.88, 0.0, 0.78, 1.53], "volume_change_per_unit_strain": 1.85, "band_gap_eV": [7.834, 7.768, 7.702, 7.633, 7.55], "rise_of_the_valence_top_beyond_its_mean_slope_meV": [-1, -1, 0, 4, 21], "charge_+1": {"change_in_formation_energy_meV": [-23, -15, 0, 24, 45], "the_same_at_the_conduction_band_meV": [109, 51, 0, -45, -107], "mean_distance_from_C_to_its_3_nearest_O_Å": [1.277, 1.276, 1.276, 1.276, 1.274], "mean_distance_from_S_to_its_1_nearest_Si_Å": [2.094, 2.096, 2.098, 2.098, 2.099]}, "charge_0": {"change_in_formation_energy_meV": [-66, -37, 0, 46, 101], "mean_distance_from_C_to_its_3_nearest_O_Å": [1.378, 1.378, 1.378, 1.379, 1.379], "mean_distance_from_S_to_its_1_nearest_C_Å": [1.852, 1.856, 1.859, 1.863, 1.867]}, "(+1/0)_between_different_centres_above_the_valence_band_eV": [2.028, 2.048, 2.071, 2.093, 2.127]}, "uniaxial_stress_along_[1 0 0]_unless_another_is_named": {"strain_%": [-1.0, 0.0, 1.0], "stress_GPa": [-0.8, 0.0, 0.8], "volume_change_per_unit_strain": 0.89, "band_gap_eV": [7.733, 7.702, 7.657], "rise_of_the_valence_top_beyond_its_mean_slope_meV": [0, 0, 13], "charge_+1": {"direction": ["[0 1 0]", null, "[1 0 0]"], "change_in_formation_energy_meV": [-59, 0, -31], "the_same_at_the_conduction_band_meV": [-28, 0, -76], "mean_distance_from_C_to_its_3_nearest_O_Å": [1.276, 1.276, 1.276], "mean_distance_from_S_to_its_1_nearest_Si_Å": [2.097, 2.098, 2.099]}, "charge_0": {"direction": ["[0 1 0]", null, "[1 0 0]"], "change_in_formation_energy_meV": [-65, 0, -4], "mean_distance_from_C_to_its_3_nearest_O_Å": [1.378, 1.378, 1.378], "mean_distance_from_S_to_its_1_nearest_C_Å": [1.858, 1.859, 1.863]}, "(+1/0)_between_different_centres_above_the_valence_band_eV": [2.065, 2.071, 2.098]}}, "run_times": ["HSE06 relaxation and search for lower states of the perfect supercell, in the DFT code (144 atoms): 24 s on one H200.", "HSE06 relaxation and search for lower states, in the DFT code, 2 runs (144 atoms): 30 to 34 s each on one H100.", "HSE06 relaxations and searches for lower states under strain of the perfect supercell, in the DFT code (144 atoms): 37 s on one H100.", "HSE06 relaxations and searches for lower states under strain of the perfect supercell, in the DFT code, 3 runs (144 atoms): 38 to 68 s each on one H200.", "HSE06 relaxations and searches for lower states under strain, in the DFT code, 2 runs (144 atoms): 158 to 202 s each on one H100.", "DD-r²SCAN relaxation and search for lower states of the perfect supercell, in the DFT code (144 atoms): 47 s on one H200.", "DD-r²SCAN relaxation and search for lower states, in the DFT code, 2 runs (144 atoms): 44 to 57 s each on one H100.", "r²SCAN relaxation and search for lower states of the perfect supercell, in the DFT code (144 atoms): 97 s on 8 vCPUs (AMD EPYC).", "r²SCAN relaxation and search for lower states, in the DFT code, 2 runs (144 atoms): 153 to 302 s each on 8 vCPUs (AMD EPYC 9755)."]}